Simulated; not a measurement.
{"what": "the Ge 2p XPS line, atom by atom", "series": ["the Ge 2p line in this stack, by the atom's bonds and depth, with typical atoms of the commonest and the most unlike bondings", "the core lines of nitrided SiO₂ on Si(110) and of stacks of the same bonding, by the channel's share of Ge"], "stack": "nitrided SiO₂ on strained Si₀.₇₅Ge₀.₂₅(110)", "model": "The clean cell has 235 atoms and is 10.9 × 11.5 Å in the plane. It repeats 19 Å of Si₀.₇₅Ge₀.₂₅ and 13 Å of amorphous SiO₂, with no vacuum. In the plane the Si₀.₇₅Ge₀.₂₅ has r²SCAN's lattice constant of Si (a = 5.444 Å). The alloy has its share of Ge in each plane, at random, but its atoms that bond to the film's anions are all Si, and so are those that bear H. Its band edges are those of a 16-atom cell, which in r²SCAN lay within 0.06 eV (about 10% of the gap) of the mean of six random 64-atom ones. The film is one small, fully bonded network of about 2.3 g/cm³, which stands in for the glass. It has five N atoms near interface 1 and three near interface 2, but its band edges and permittivity are taken as the pure oxide's. The channel's atoms with one, two and three bonds to O or N number 11, 0 and 0 at interface 1, and 10, 0 and 1 at interface 2. The cell has the bonds of a model of nitrided SiO₂ on Si(110). That is one of 48 networks that were annealed by switching bonds under a model of springs, with four H atoms on chosen sorts of site. The learned potential PET-MAD relaxed the lowest, and r²SCAN chose among eight for a low energy, a clean gap, a small field in the channel and a usual density. The cell was aged until 47 anneals and pushes with PET-MAD proposed nothing that r²SCAN put 0.01 eV lower. r²SCAN then relaxed its atoms and its period. A real interface has many local structures, and this is only one.", "method": "XPS binding energies by ΔSCF in VASP 6.6.1, with plane waves to 420 eV and PAW potentials, in the screened hybrid HSE06, the meta-GGA r²SCAN and the GGA PBEsol, each self-consistent. A binding energy is the total energy with one core electron taken from one atom, less the ground state's, with the atoms held. The valence electrons relax about the hole. The hole is spherical and has no spin, and the other core electrons are frozen, so there are no multiplets, spin–orbit splittings, satellites or widths. The structures were relaxed beforehand in our DFT code's HSE06. The runs have the one k-point (¼, ¼, ¼). The electron leaves the cell, and the hole's periodic images are removed by this study's own solution of Komsa and Pasquarello's model, with the layers' calculated optical permittivities. That leaves a lone hole at its nearest interface, with the thick layer on each side going on for ever, and with any layer of under 8.5 Å between them as it is. No layer has free carriers. The PAW files are Ge_d_GW, H, N, O and Si_GW. VASP's warning from BRMIX comes once, as a charged cell's run starts from neutral atoms' densities, and is harmless there. Where mixing didn't settle, a run went on by direct minimisation, and any error from FEXCP is that first try's.", "known_errors": "Against measurements, this study's HSE06 values (r²SCAN's at metals) were off on average by 0.32 eV (28.4%) in 55 shifts of atoms at interfaces or defects (with the right sign in 50 of the 51 of 0.3 eV or more), 0.33 eV (12.1%) in 16 shifts between layers (with the right sign in 16 of the 16 of 0.3 eV or more) and 0.42 eV (42% of a typical shift of 1 eV) in 38 lines counted from another element's or from a metal's Fermi level. Our marks are 25% with nine right signs in ten for each of the first two groups, and 0.5 eV for the third. By those, the first misses. Without GeO₂'s values, whose miss led us to change Ge's PAW file, the first group was 0.29 eV (26.6%) off, and the first misses. 49 more measured values have no calculated one. A measured peak's assignment to a bonding is itself often inferred, and some were measured on another shell, as Ga's and Ge's 3d. Of the shifts in the first two groups, Ge's 5 were 0.70 eV (39%) off, too small. As a test of the frozen core, HSE06's shifts between gas molecules were set against all-electron ΔSCF in PySCF: Ge 2p was, on average over 4 shifts, 0.04 eV (1%) too large. In r²SCAN, a cell of twice the area moved six shifts in three clean stacks by up to 0.04 eV (4% of a shift of 1 eV), and a 4 × 4 mesh of k-points by up to 0.01. A shift between two layers includes this model's interface dipole. Its error can only be judged from the band offsets, which have the functional's own error too.", "conventions": "A shift is positive where the binding energy is higher, and counts from a layer's mean line in the clean stack: Ge 2p from that of the Si₀.₇₅Ge₀.₂₅. A mean line is that of the layer's regular inner atoms, with their mean initial state and the mean screening of up to three of them. A shift's initial-state part is that of the core's Kohn–Sham level in the ground state, and its final-state part is the rest, which comes from how the hole is screened. Each binding energy is calculated as a difference from the same line in a gas. A shift uses no measured value. The valence edge of Si₀.₇₅Ge₀.₂₅ is its bulk's, at the layer's middle in the clean stack, in each functional's own bands, and a crystal's includes spin–orbit coupling. Its distance from this cell's last filled level is our DFT code's, with r²SCAN's for PBEsol. A measurement from the Fermi level is higher by that level's height over the edge. An IAO charge is an atom's charge in our DFT code's intrinsic atomic orbitals, in HSE06, without the hole. Atoms keep their numbers in the clean stack. A depth counts from the plane that divides two layers, which an interface's own atoms can lie on either side of. Both interfaces are strained Si₀.₇₅Ge₀.₂₅(110) under nitrided SiO₂.", "mean_lines": [{"line": "Ge 2p", "layer": "Si₀.₇₅Ge₀.₂₅", "inner_atoms": 19, "of_which_a_hole_counts_in_the_mean": 1, "shift_eV": "the zero", "Ge 2p binding energy from the valence edge of Si₀.₇₅Ge₀.₂₅, less that of gaseous GeH₄ from the vacuum, eV": {"HSE06": -7.94, "r²SCAN": -7.82, "PBEsol": -7.58}, "standard_deviation_of_their_initial_state_shifts_in_PBEsol_eV": 0.04, "slope_of_the_layer's_initial_state_shifts_along_z_in_PBEsol_eV_per_nm": 0.0, "part of the line that is screening by the other layers, in the continuum model, eV": 0.02}], "atoms_with_a_hole": [{"atom": "Ge69", "place": "8.4 Å into the Si₀.₇₅Ge₀.₂₅ from interface 1", "bonds_angstrom": {"Si65": 2.387, "Si71": 2.389, "Ge58": 2.436, "Ge81": 2.442}, "iao_charge": -0.04, "Ge 2p shift, eV": {"HSE06": 0.04, "r²SCAN": 0.05, "PBEsol": 0.05}, "parts_of_PBEsol's_shift_eV": {"initial_state": 0.07, "final_state": -0.02}}, {"atom": "Ge78", "place": "6.6 Å into the Si₀.₇₅Ge₀.₂₅ from interface 1", "bonds_angstrom": {"Si66": 2.383, "Si75": 2.39, "Si79": 2.395, "Ge87": 2.436}, "iao_charge": -0.06, "Ge 2p shift, eV": {"HSE06": 0.02, "r²SCAN": 0.03, "PBEsol": 0.03}, "parts_of_PBEsol's_shift_eV": {"initial_state": 0.03, "final_state": 0.0}}, {"atom": "Ge105", "place": "2.7 Å into the Si₀.₇₅Ge₀.₂₅ from interface 1", "bonds_angstrom": {"Si113": 2.354, "Si103": 2.366, "Si104": 2.371, "Si95": 2.394}, "iao_charge": -0.12, "Ge 2p shift, eV": {"HSE06": -0.06, "r²SCAN": -0.06, "PBEsol": -0.06}, "parts_of_PBEsol's_shift_eV": {"initial_state": -0.09, "final_state": 0.03}}, {"atom": "Ge101", "place": "2.6 Å into the Si₀.₇₅Ge₀.₂₅ from interface 1", "bonds_angstrom": {"Si98": 2.365, "Si112": 2.379, "Si102": 2.403, "Ge89": 2.438}, "iao_charge": -0.07, "Ge 2p shift, eV": {"HSE06": 0.05, "r²SCAN": 0.05, "PBEsol": 0.05}, "parts_of_PBEsol's_shift_eV": {"initial_state": 0.01, "final_state": 0.04}}, {"atom": "Ge55", "place": "8.6 Å into the Si₀.₇₅Ge₀.₂₅ from interface 2", "bonds_angstrom": {"Si49": 2.384, "Si66": 2.385, "Si57": 2.388, "Si39": 2.404}, "iao_charge": -0.09, "Ge 2p shift, eV": {"HSE06": 0.0, "r²SCAN": 0.0, "PBEsol": 0.0}, "parts_of_PBEsol's_shift_eV": {"initial_state": 0.0, "final_state": 0.0}}], "agreement_of_the_functionals_on_those_shifts": {"margin": 0.1, "all methods": {"on_each_atom's_sign": {"agree": 0, "disagree": 0, "too_close_to_tell": 5}, "on_each_pair's_order": {"agree": 1, "disagree": 0, "too_close_to_tell": 9}}, "r²SCAN against HSE06": {"on_each_atom's_sign": {"agree": 0, "disagree": 0, "too_close_to_tell": 5}, "on_each_pair's_order": {"agree": 1, "disagree": 0, "too_close_to_tell": 9}, "mean_difference": 0.004, "mean_absolute_difference_as_percent_of_the_mean_size": null, "mean_absolute_difference_in_changes_between_atoms_as_percent_of_their_mean_size": null}, "PBEsol against HSE06": {"on_each_atom's_sign": {"agree": 0, "disagree": 0, "too_close_to_tell": 5}, "on_each_pair's_order": {"agree": 1, "disagree": 0, "too_close_to_tell": 9}, "mean_difference": 0.004, "mean_absolute_difference_as_percent_of_the_mean_size": null, "mean_absolute_difference_in_changes_between_atoms_as_percent_of_their_mean_size": null}}, "PBEsol's initial-state shifts of all the Ge atoms, with no hole": [{"layer": "Si₀.₇₅Ge₀.₂₅", "bonded_to": "two Ge and two Si", "atoms": 2, "mean_eV": 0.05, "range_eV": [0.03, 0.07]}, {"layer": "Si₀.₇₅Ge₀.₂₅", "bonded_to": "three Si and one Ge", "atoms": 10, "mean_eV": 0.01, "range_eV": [-0.06, 0.04]}, {"layer": "Si₀.₇₅Ge₀.₂₅", "bonded_to": "four Si", "atoms": 12, "mean_eV": -0.01, "range_eV": [-0.12, 0.13]}], "median minutes for one hole on 32 CPUs, with each functional starting from the last one's orbitals": {"PBEsol": 3.1, "r²SCAN": 3.6, "HSE06": 25.4}, "run_times": ["single points of the ground state in VASP, in PBEsol, then r²SCAN, then HSE06 (235 atoms): 2,572 s on 32 vCPUs (AMD EPYC).", "single points with a core hole in VASP, in PBEsol, then r²SCAN, then HSE06, 5 runs (235 atoms): 1,472 to 2,351 s each on 32 vCPUs (AMD EPYC, Intel Xeon)."]}